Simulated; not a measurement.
{"formula": "Eu3Rh2H12", "space_group": "P-3m1", "property": "effective masses", "method": {"name": "r²SCAN without spin–orbit coupling or phonons, as the bare bands' conductivity masses, averaged over each edge's carriers at 300 K", "program": "The DFT code and BoltzTraP2 26.3.1", "known_error": "Our tests don't cover masses that fail their checks, or that are from a gap under 0.1 eV."}, "notes": ["Carrier masses, by BoltzTraP2 on the DFT code's bands in r²SCAN without spin–orbit coupling, whose gap is 0.07 eV. They are averaged over the carriers in all of a band edge's valleys at 300 K, with one relaxation time. Below, k is in the reciprocal axes of the conventional cell. The figures in these notes are only a guide, and aren't given as values.", "Values are capped at 50 mₑ. A heavier mass is only rough, and the interpolation's noise can make it far too light.", "r²SCAN puts europium's filled 4f states too high, so the holes here may be theirs where a real crystal's aren't.", "The remaining notes are on the crystal's structure and ground state.", "r²SCAN can make the volume of a compound of divalent Eu 5% too small.", "r²SCAN puts europium's filled 4f states too high, so the real gap may be much wider than r²SCAN's.", "r²SCAN can choose the wrong magnetic order, or give one to a crystal that really has none."], "caution": "Some of these results are doubtful; see the notes after them.", "values": {"electron_mass_mₑ": null, "hole_mass_mₑ": null}, "structure": {"cell": {"a": 5.063, "c": 8.431}, "sites": [["Eu", "1a", 0, 0, 0], ["Eu", "2d", "1/3", "2/3", 0.3628], ["Rh", "2d", "1/3", "2/3", 0.7517], ["H", "6i", 0.1775, 0.8225, 0.6377], ["H", "6i", 0.4852, 0.5148, 0.868]], "relaxed_in": "r²SCAN", "starting_structure": "a guess, made by putting other elements into another crystal's structure, and relaxing or resizing it with learned potentials"}, "ground_state": {"method": "r²SCAN", "program": "dft", "energy_above_hull_meV_per_atom": 0, "magnetic_order": "ferromagnetic"}, "notes_on_the_results": {"notes": ["Electrons, whose edge lies at M: 0.89 mₑ in the ab plane and 1.94 along c, with a harmonic mean of 1.09. Their density-of-states mass, that of one band with both spins which would hold as many carriers as all their valleys do, is 2.34 mₑ. At the edge's own wavevector, the next band of its spin lies 1.12 eV higher. Among the states within 0.1 eV of the edge, that vertical distance falls to about 0.55 eV. The other spin's edge lies about 0.18 eV higher.", "Holes, whose edge lies at a point near k = (0.26, 0.23, 0.5): 110 mₑ in the ab plane and 230 along c, with a harmonic mean of 130. Their density-of-states mass, that of one band with both spins which would hold as many carriers as all their valleys do, is 53 mₑ. At the edge's own wavevector, the next band of its spin lies 0.02 eV lower. Among the states within 0.1 eV of the edge, that vertical distance falls to zero. The other spin's edge lies about 3.16 eV lower.", "With a gap under 0.1 eV the masses are unsure, since a slight error in the levels could close it, or change a light mass greatly."]}, "run_times": {"this_property": ["r²SCAN single point with band energies, 7 runs (17 atoms, 576 k-points, spin-polarised): from 15 s (bands at 7 k-points) to 1.8 min (bands at 320 k-points) on 16 vCPUs (Intel Xeon), summing to 4.1 min.", "BoltzTraP2, band interpolation and Boltzmann transport (17 atoms, 24 bands, 470 irreducible k-points): 46 s on 4 vCPUs (AMD EPYC).", "Together these used 69 vCPU-minutes."]}}